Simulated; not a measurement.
{"formula": "SrDySi4N7", "space_group": "P6_3mc", "property": "band gap", "method": {"name": "HSE06, without phonons or spin–orbit coupling", "program": "our DFT code", "known_error": "In our tests on crystals other than halides to which it gave 4 to 6 eV, HSE06 missed 14 measured band gaps by 0.4 eV on average, nearly always too narrow, and 28 edges of absorption by as much, either way."}, "notes": ["Real 4f levels can lie within the gap, and absorb light below it.", "The remaining notes are on the crystal's structure and ground state.", "Dy is calculated as trivalent, with its 4f electrons held in the core, so their moment and levels are left out. Its PAW file is pslibrary's, regenerated with an added f projector that was set by agreement with VASP."], "structure": {"cell": {"a": 6.018, "c": 9.814}, "sites": [["Sr", "2b", "1/3", "2/3", 0], ["Dy", "2b", "1/3", "2/3", 0.3696], ["Si", "2a", 0, 0, 0.4463], ["Si", "6c", 0.1738, 0.8262, 0.679], ["N", "2a", 0, 0, 0.2556], ["N", "6c", 0.1527, 0.8473, 0.5065], ["N", "6c", 0.4882, 0.5118, 0.7308]], "relaxed_in": "r²SCAN", "starting_structure": "a guess, made by putting other elements into another crystal's structure, and relaxing or resizing it with learned potentials"}, "values": {"band_gap_eV": 4.16, "gap_type": "indirect", "valence_top_at": "M", "conduction_bottom_at": "Γ", "least_direct_gap_eV": 4.31, "least_direct_gap_at": "Γ"}, "ground_state": {"method": "r²SCAN", "program": "our DFT code", "energy_above_hull_meV_per_atom": 1, "band_gap_eV": 3.43, "magnetic_order_without_4f_moments": "none"}, "run_times": {"this_property": ["Our DFT code, HSE06 single point with band energies (26 atoms, 18 k-points, bands at 2 k-points): 55 s on 16 vCPUs (Intel Xeon)."]}}